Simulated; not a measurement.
{"material": "P-3m1 MgAl₂C₂(0001) on P-3m1 La₂O₃(0001)", "family": "junctions of semiconductors and insulators", "design": {"substrate": "La2O3", "film": "MgAl2C2", "fit": 1}, "method": "One abrupt interface between two stoichiometric slabs in vacuum, at 0 K, with the film strained to the substrate. Indices are on the axes of each space group's standard setting. Each crystal was relaxed beforehand in r²SCAN+rVV10 in VASP. The learned potential PET-MAD ranked its faces and endings, and with D3 chose the arrangement, and but for magnetic metals and some other magnets set the film's thinning and inner displacements and each slab's far face, which DFT holds as they are. r²SCAN+rVV10 in our DFT code (PAW, 480 eV, dipole correction) relaxed up to 6 Å on each side of the interface, and the same atoms of each slab alone, for up to three pairs of endings. The values are those of the pair with the highest work of separation less the cost of its two cuts, which is the potential's less what the bare slabs gain in DFT. Band edges are those of the unstrained bulk crystals in HSE06, plus any spin–orbit shift from r²SCAN in VASP, lined up by the atoms' potentials in each slab's middle, and followed to the interface along any field there.", "check_against_measurements": {"summary": "The valence offsets were compared with published measurements on 103 pairs, whatever face was measured, and the conduction offsets on 40, many of them derived from measured gaps. They were 0.91 and 0.93 eV off (root mean square). Half of the valence offsets were within 0.38 eV, but 19 missed by over 1 eV, and the worst by 3.9 eV. Sorted afterwards, those with a face that is said to be made neutral by a partly filled plane, or with a warning of a field, did no better than predicting no change, and those with a gap of over 6 eV were about 1.2 eV off. The work and the dipole are unchecked. About a fifth of the library was added after this comparison: most of its magnets, ordered alloys and semimetals, every crystal of over 24 atoms, and those with Pr, Nd or a noble gas.", "properties": {"valence offset": {"bar": "missed, with a mean error in a change of 0.92 eV, against a bar of 0.35 and 1.76 for predicting no change", "least_change_taken_as_resolved": "0.95 eV"}, "conduction offset": {"bar": "missed, with a mean error in a change of 0.70 eV, against a bar of 0.35 and 1.42 for predicting no change", "least_change_taken_as_resolved": "0.95 eV"}}}, "warnings": ["Nothing tests how far the two crystals would react in time, or whether this interface could be grown. Other faces, endings or oxygen contents can give very different values."], "substrate": {"formula": "La2O3", "space_group": "P-3m1", "lattice_lengths_A": [3.924, 3.924, 6.077], "face": "(0001)", "cells_in_the_ending": 1, "outer_planes_before_relaxing": "O, La at 0.7 Å, O at 2.1 Å", "on_the_relaxed_bare_face": "each element's outermost atom lies at a depth of 0.0 Å for O and 0.6 Å for La", "hse06_gap_eV": 5.27, "r2scan_rvv10_gap_without_spin_orbit_coupling_eV": 4.18, "spin_orbit_coupling_included": true, "bare_ionisation_energy_eV": 6.37, "bare_electron_affinity_eV": 1.09}, "film": {"formula": "MgAl2C2", "space_group": "P-3m1", "lattice_lengths_A": [3.366, 3.366, 5.76], "face": "(0001)", "cells_in_the_ending": 1, "outer_planes_before_relaxing": "Al, C at 0.5 Å, Mg at 2.0 Å", "on_the_relaxed_bare_face": "each element's outermost atom lies at a depth of 0.0 Å for Al, 0.4 Å for C and 2.0 Å for Mg", "note": "The lattice lengths are the unstrained crystal's, and the bare levels the strained film's.", "hse06_gap_eV": 2.53, "r2scan_rvv10_gap_without_spin_orbit_coupling_eV": 2.13, "spin_orbit_coupling_included": false, "bare_ionisation_energy_eV": 4.42, "bare_electron_affinity_eV": 1.89}, "fit": "4 cells of MgAl₂C₂(0001) on 3 of La₂O₃(0001), with [2-1-10] along [1-100], in 40.0 Å² and 125 atoms; the film is strained by +1.0% and +1.0% in the plane and −0.3% along its normal", "values": {"valence_offset_eV": 2.77, "conduction_offset_eV": 0.02, "work_of_separation_J_per_m2": 1.03, "shortest_distance_across_A": 1.86, "interface_dipole_eV": 0.82, "alignment": "between types I and II, as the two conduction edges are nearly level"}, "standard_errors": {}, "definitions": {"valence_offset_eV": "The film's valence edge less the substrate's.", "conduction_offset_eV": "The film's conduction edge less the substrate's.", "work_of_separation_J_per_m2": "The energy to part the interface into two relaxed slabs, with the film still strained.", "shortest_distance_across_A": "The shortest distance between an atom of the substrate and one of the film.", "interface_dipole_eV": "How far joining raises the film's levels against the substrate's, from where a common vacuum level puts them."}, "search": ["the learned potential PET-MAD, with D3's dispersion, relaxed 32 placings, and has a work of separation of 1.24 J/m² for this one", "La₂O₃ ends, before relaxing and in one cell of its face, in O, La at 0.7 Å, O at 2.1 Å", "MgAl₂C₂ ends, before relaxing and in one cell of its face, in Al, C at 0.5 Å, Mg at 2.0 Å"], "other_endings": [], "bonding": "shortest distance across 1.86 Å (Al–O, the film's atom first); contacts within 1.17 times their covalent radii and 0.7 Å of both atoms' shortest: Al–O 5.0 per nm² at 1.86–1.88 Å, Al–La 7.5 per nm² at 3.10–3.74 Å, C–La 5.0 per nm² at 3.26–3.30 Å", "structure": {"cell_A": [[0.0, 6.797, 0.0], [-5.886, -3.398, 0.0], [0.0, 0.0, 53.76]], "symbols": "O La O La O O La O La O O La O La O O La O La O O La O La O O La O La O O La O La O O La O La O O La O La O Al C Mg C Al Al C Mg C Al Al C Mg C Al Al C Mg C Al Al C Mg C Al Al C Mg C Al Al C Mg C Al Al C Mg C Al Al C Mg C Al Al C Mg C Al Al C Mg C Al Al C Mg C Al Al C Mg C Al Al C Mg C Al Al C Mg C Al Al C Mg C Al", "substrate_atoms": 45, "positions_from_the_learned_potential_A": [[-3.93, 2.26, 6.86], [-1.96, 1.13, 7.49], [-3.92, 0.01, 9.02], [-3.93, 2.26, 10.52], [-1.96, 1.13, 11.19], [-3.92, 2.27, 12.96], [-1.96, 1.13, 13.62], [-3.92, 0.0, 15.11], [-3.92, 2.27, 16.6], [-1.96, 1.13, 17.25], [-3.86, 2.21, 19.09], [-1.9, 1.14, 19.71], [-4.46, -0.18, 21.52], [-4.09, 2.22, 22.62], [-2.01, 1.12, 22.26], [-0.0, 2.26, 6.86], [-3.93, 4.53, 7.49], [-5.88, -3.39, 9.02], [-0.0, 2.26, 10.52], [-3.92, 4.53, 11.19], [-0.0, 2.27, 12.96], [-3.92, -2.27, 13.62], [0.0, 0.0, 15.11], [-0.0, 2.27, 16.6], [-3.92, -2.27, 17.25], [-0.02, 2.27, 19.04], [-3.96, 4.5, 19.69], [-5.58, 3.26, 21.13], [-0.19, 2.36, 22.86], [-4.06, 4.32, 23.65], [-1.96, 5.66, 6.86], [-0.0, 4.53, 7.49], [-1.96, 3.4, 9.02], [-1.96, 5.66, 10.52], [-5.88, 1.13, 11.19], [-1.96, 5.66, 12.96], [-0.0, 4.53, 13.62], [-1.96, 3.4, 15.11], [-1.96, 5.66, 16.6], [-0.0, 4.53, 17.25], [-2.0, -1.08, 19.08], [-0.04, 4.55, 19.69], [-1.96, 3.78, 21.35], [-2.24, -1.16, 22.75], [-0.26, 4.89, 23.68], [-5.51, 0.16, 46.9], [-0.61, 5.26, 46.48], [-1.59, 3.56, 44.89], [-5.51, 0.16, 43.33], [-0.61, 5.25, 42.88], [-5.51, 0.16, 41.16], [-0.61, 5.25, 40.7], [-1.59, 3.55, 39.14], [-5.51, 0.15, 37.59], [-0.61, 5.25, 37.13], [-5.51, 0.16, 35.41], [-0.61, 5.25, 34.95], [-1.59, 3.55, 33.4], [-5.51, 0.15, 31.84], [-0.61, 5.25, 31.38], [-5.52, 0.16, 29.63], [-0.62, 5.26, 29.23], [-1.65, 3.71, 27.56], [-5.52, 0.09, 26.19], [-0.5, 5.2, 25.47], [-5.51, 3.56, 46.9], [-0.61, 1.86, 46.48], [-1.59, 0.16, 44.89], [-5.51, 3.55, 43.33], [-0.61, 1.86, 42.88], [-5.51, 3.55, 41.16], [-0.61, 1.86, 40.7], [-1.59, 0.15, 39.14], [-5.51, 3.55, 37.59], [-0.61, 1.85, 37.13], [-5.51, 3.55, 35.41], [-0.61, 1.86, 34.95], [-1.59, 0.15, 33.4], [-5.51, 3.55, 31.84], [-0.61, 1.85, 31.38], [-5.51, 3.56, 29.67], [-0.6, 1.85, 29.23], [-1.5, -0.06, 27.67], [-5.56, 3.56, 26.21], [-0.69, 1.82, 25.86], [-2.57, 1.86, 46.9], [-3.55, 3.56, 46.48], [-4.53, 1.86, 44.89], [-2.57, 1.86, 43.33], [-3.55, 3.55, 42.88], [-2.57, 1.85, 41.16], [-3.55, 3.55, 40.7], [-4.53, 1.85, 39.14], [-2.57, 1.85, 37.59], [-3.55, 3.55, 37.13], [-2.57, 1.85, 35.41], [-3.55, 3.55, 34.95], [-4.53, 1.85, 33.4], [-2.57, 1.85, 31.84], [-3.55, 3.55, 31.38], [-2.56, 1.85, 29.62], [-3.55, 3.55, 29.2], [-4.57, 1.99, 27.59], [-2.68, 2.0, 25.66], [-3.7, 3.82, 25.41], [-2.57, 5.26, 46.9], [-3.55, 0.16, 46.48], [-4.53, -1.54, 44.89], [-2.57, 5.25, 43.33], [-3.55, 0.16, 42.88], [-2.57, 5.25, 41.16], [-3.55, 0.16, 40.7], [-4.53, -1.54, 39.14], [-2.57, 5.25, 37.59], [-3.55, 0.15, 37.13], [-2.57, 5.25, 35.41], [-3.55, 0.16, 34.95], [-4.53, -1.54, 33.4], [-2.57, 5.25, 31.84], [-3.55, 0.15, 31.38], [-2.58, 5.25, 29.69], [-3.54, 0.15, 29.21], [-4.55, -1.54, 27.68], [-2.5, 5.34, 26.04], [-3.56, 0.2, 25.74]], "relaxed_positions_A": [[-3.93, 2.26, 6.86], [-1.96, 1.13, 7.49], [-3.92, 0.01, 9.02], [-3.93, 2.26, 10.52], [-1.96, 1.13, 11.19], [-3.92, 2.27, 12.96], [-1.96, 1.13, 13.62], [-3.92, 0.0, 15.11], [-3.92, 2.27, 16.6], [-1.96, 1.13, 17.25], [-3.86, 2.21, 19.08], [-1.9, 1.14, 19.74], [-4.43, -0.16, 21.49], [-4.05, 2.23, 22.65], [-1.99, 1.13, 22.26], [-0.0, 2.26, 6.86], [-3.93, 4.53, 7.49], [-5.88, -3.39, 9.02], [-0.0, 2.26, 10.52], [-3.92, 4.53, 11.19], [0.0, 2.27, 12.96], [-3.92, -2.27, 13.62], [0.0, 0.0, 15.11], [0.0, 2.27, 16.6], [-3.92, -2.27, 17.25], [-0.02, 2.27, 19.04], [-3.96, 4.5, 19.71], [-5.6, 3.25, 21.11], [-0.15, 2.36, 22.87], [-4.04, 4.34, 23.63], [-1.96, 5.66, 6.86], [-0.0, 4.53, 7.49], [-1.96, 3.4, 9.02], [-1.96, 5.66, 10.52], [-5.88, 1.13, 11.19], [-1.96, 5.66, 12.96], [0.0, 4.53, 13.62], [-1.96, 3.4, 15.11], [-1.96, 5.66, 16.6], [0.0, 4.53, 17.25], [-2.0, -1.08, 19.07], [-0.04, 4.56, 19.71], [-1.99, 3.78, 21.32], [-2.21, -1.15, 22.77], [-0.24, 4.85, 23.67], [-5.52, 0.16, 46.91], [-0.62, 5.26, 46.49], [-1.6, 3.56, 44.9], [-5.52, 0.16, 43.35], [-0.62, 5.26, 42.89], [-5.53, 0.16, 41.17], [-0.62, 5.26, 40.71], [-1.6, 3.56, 39.15], [-5.53, 0.16, 37.6], [-0.62, 5.25, 37.14], [-5.53, 0.16, 35.42], [-0.62, 5.26, 34.96], [-1.6, 3.56, 33.41], [-5.53, 0.16, 31.85], [-0.62, 5.25, 31.39], [-5.53, 0.16, 29.65], [-0.63, 5.26, 29.23], [-1.66, 3.72, 27.6], [-5.52, 0.08, 26.19], [-0.5, 5.19, 25.47], [-5.52, 3.56, 46.91], [-0.62, 1.86, 46.49], [-1.6, 0.16, 44.9], [-5.52, 3.56, 43.35], [-0.62, 1.86, 42.89], [-5.53, 3.56, 41.17], [-0.62, 1.86, 40.71], [-1.6, 0.16, 39.15], [-5.53, 3.56, 37.6], [-0.62, 1.86, 37.14], [-5.53, 3.56, 35.42], [-0.62, 1.86, 34.96], [-1.6, 0.16, 33.41], [-5.53, 3.56, 31.85], [-0.62, 1.86, 31.39], [-5.52, 3.56, 29.69], [-0.62, 1.85, 29.23], [-1.51, -0.06, 27.68], [-5.58, 3.56, 26.19], [-0.72, 1.82, 25.87], [-2.58, 1.86, 46.91], [-3.56, 3.56, 46.49], [-4.54, 1.86, 44.9], [-2.58, 1.86, 43.35], [-3.56, 3.56, 42.89], [-2.58, 1.86, 41.17], [-3.56, 3.56, 40.71], [-4.54, 1.86, 39.15], [-2.58, 1.86, 37.6], [-3.56, 3.56, 37.14], [-2.58, 1.86, 35.42], [-3.56, 3.56, 34.96], [-4.54, 1.86, 33.41], [-2.58, 1.86, 31.85], [-3.56, 3.56, 31.39], [-2.57, 1.85, 29.64], [-3.56, 3.56, 29.2], [-4.58, 1.99, 27.61], [-2.71, 2.0, 25.61], [-3.71, 3.83, 25.41], [-2.58, 5.26, 46.91], [-3.56, 0.16, 46.49], [-4.54, -1.54, 44.9], [-2.58, 5.26, 43.35], [-3.56, 0.16, 42.89], [-2.58, 5.26, 41.17], [-3.56, 0.16, 40.71], [-4.54, -1.54, 39.15], [-2.58, 5.25, 37.6], [-3.56, 0.16, 37.14], [-2.58, 5.26, 35.42], [-3.56, 0.16, 34.96], [-4.54, -1.54, 33.41], [-2.58, 5.25, 31.85], [-3.56, 0.16, 31.39], [-2.6, 5.25, 29.7], [-3.56, 0.15, 29.21], [-4.57, -1.54, 27.69], [-2.5, 5.34, 26.04], [-3.57, 0.19, 25.74]], "largest_force_eV_per_A": 0.049}, "run_times": ["structure search with the learned potential PET-MAD and D3 (125 atoms): 203 s on 16 vCPUs (Intel Xeon).", "r²SCAN+rVV10 potentials and edges of a bulk crystal in our DFT code, 2 runs (5 atoms): 4 to 6 s each on 16 vCPUs (AMD EPYC).", "HSE06 band edges of a bulk crystal in our DFT code, 2 runs (5 atoms): 6 to 7 s each on 16 vCPUs (AMD EPYC).", "r²SCAN+rVV10 relaxation of a slab in our DFT code, 3 runs (45 to 125 atoms): 53 to 471 s each on 16 vCPUs (AMD EPYC, Intel Xeon).", "r²SCAN+rVV10 single point of a slab in our DFT code, 3 runs (45 to 125 atoms): 18 to 117 s each on 16 vCPUs (AMD EPYC, Intel Xeon)."]}